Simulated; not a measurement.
{"formula": "CoNi3Ge4", "space_group": "Pm", "property": "Bader charges", "method": {"name": "r²SCAN, with Bader's analysis of the density", "program": "our DFT code", "known_error": "In our tests on over 100 crystals, our DFT code's and VASP's mean charges of an element differed by 0.01 e in the median, and by about 0.3 e at most, in perchlorates, where our DFT code's match a calculation with all the electrons."}, "notes": ["A Bader charge is not an oxidation state: in a salt it's usually smaller, and in an alloy it also counts how the atoms share the space.", "Our own script averages the atoms' charges, and gives any maximum of the density on a bond between two like atoms of a non-metal or metalloid to those atoms.", "Electrons between the atoms, as in an electride, count as an atom's unless the density has a maximum there."], "values": {"mean_charges_e": {"Co": -0.14, "Ni": -0.16, "Ge": 0.16}, "mean_basin_volumes_Å3": {"Co": 11.7, "Ni": 11.9, "Ge": 14.5}}, "structure": {"cell": {"a": 5.303, "b": 3.386, "c": 5.86, "beta": 90.09}, "sites": [["Co", "1a", 0, 0, 0], ["Ni", "1a", 0.4982, 0, 0.1134], ["Ni", "1b", 0.0081, 0.5, 0.6137], ["Ni", "1b", 0.5075, 0.5, 0.5006], ["Ge", "1a", 0.311, 0, 0.7266], ["Ge", "1a", 0.8167, 0, 0.385], ["Ge", "1b", 0.1902, 0.5, 0.2216], ["Ge", "1b", 0.7014, 0.5, 0.8927]], "relaxed_in": "r²SCAN", "starting_structure": "a guess, made by putting other elements into another crystal's structure, and relaxing or resizing it with learned potentials"}, "ground_state": {"method": "r²SCAN", "program": "our DFT code", "energy_above_hull_meV_per_atom": 0, "magnetic_order": "none"}, "run_times": {"this_property": ["Our DFT code, r²SCAN single point with Bader charges (8 atoms, 840 k-points): 32 s on 16 vCPUs (AMD EPYC)."]}}